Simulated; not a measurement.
{"property": "how strain changes a point defect's energies", "host": "zinc-blende GaAs", "formula": "GaAs", "defect": "Cu on a site of Ga paired with N on a site of As", "symbol": "Cu_Ga–N_As", "method": "Plane-wave PAW DFT, in a supercell of 256 sites with one k-point away from Γ, Gaussian smearing of 0.01 eV and no symmetry, at 0 K and without vibrations, dispersion or spin–orbit coupling. Each charge starts from its own lowest site, structure and spin, which a search of many sites, rebonded shapes and random moves had found in r²SCAN and HSE06, without strain and with an older build. Other low shapes or spins were tried again here, and any that came lower was taken. HSE06 relaxed the atoms to 0.005 eV/Å without strain, and to 0.01 at each strain of the series. DD-r²SCAN and r²SCAN each moved the atoms again, without strain. Each method has its own lattice and elastic constants, and its cutoff's middle is 510 eV in HSE06, 570 eV in DD-r²SCAN and 570 eV in r²SCAN. DD-r²SCAN is a dielectric-dependent global hybrid on r²SCAN, whose 8.6% of exact exchange is the inverse of r²SCAN's optical permittivity. G₀W₀ gives only the slope of the host's gap, on r²SCAN's orbitals and lattice and among 6×6×6 k-points, and warned that its gap or screening isn't converged. Each relaxed cell was searched for lower electronic states, with an open shell's net spin held. A strained one starts from the unstrained structure and magnetic order, so another form may come lower under strain. Dipoles come from the stress less the perfect supercell's, averaged over the defect's own symmetry. Charged formation energies have Kumagai and Oba's correction, with r²SCAN's static permittivity and its slope in the strain. Their dipoles take the band edge's own slope, in place of the program's estimated offset.", "known_error": "Against measurements, and as a share of their mean size, HSE06 missed the volumes of 12 dopants in Si, Ge, GaAs and diamond by 20% on average, the pressure shifts of 16 levels in Si, Ge, GaAs and InP by 19%, and the traceless dipoles of 6 defects in Si and diamond by 26%, with every clear sign right. Most of those levels' shifts are largely the band's own. No other host was checked, and so no oxide or nitride.", "definitions": "Strain and stress are positive in tension. The conventional cell's a lies along x and its b in the plane of x and y, and tensors are listed as xx, yy, zz, yz, xz and xy. The elastic dipole is minus the formation energy's slope in the strain, with the atoms' chemical potentials fixed. The relaxation volume is that energy's slope in the pressure, where 1 Å³ is 6.24 meV/GPa. It's the crystal's change of volume at a fixed number of sites. An atom's listed neighbours are only its nearest, and may leave out bonds that are over about a tenth longer. A charged defect's values depend on where its electrons go, and have the Fermi level tied to the valence band's top unless they name the conduction band. Where a strain splits either edge, dipoles and slopes take its mean, while the series takes the highest valence state and the lowest conduction one. Under biaxial strain the crystal is a film on the named plane with a free face, and under uniaxial stress a bar along the named direction with free sides, both by linear elasticity. Slopes are for the printed orientation under each equivalent plane or direction. The series takes at each sign the one that lowers the energy most, as if the defect could turn. Each charge is oriented and turned by itself, so the difference of two charges' printed slopes needn't be a level's.", "notes": ["At the charge 0: Another spin lay close in the search, so the spin is uncertain."], "host_crystal": {"space_group": "F-43m", "a_b_c_Å": {"HSE06": [5.683, 5.683, 5.683], "DD-r²SCAN": [5.658, 5.658, 5.658], "r²SCAN": [5.668, 5.668, 5.668]}, "volume_per_atom_Å3": {"HSE06": 22.95, "DD-r²SCAN": 22.64, "r²SCAN": 22.76}, "bulk_modulus_GPa": {"HSE06": 72, "DD-r²SCAN": 75, "r²SCAN": 72}, "elastic_constants_in_HSE06_GPa": {"C11": 117, "C12": 50, "C44": 60}, "band_gap_eV": {"HSE06": 1.29, "DD-r²SCAN": 1.4, "r²SCAN": 0.96}, "gap_under_pressure_meV_per_GPa": {"HSE06": 118.0, "DD-r²SCAN": 113.3, "r²SCAN": 110.7, "G₀W₀": 123.9}, "dipole_to_add_per_unit_charge_for_the_conduction_band_in_HSE06_eV": [8.5, 8.5, 8.5, 0.0, 0.0, 0.0]}, "states": [{"charge": 0, "net_spin_μB": 2, "structure_in_HSE06": {"point_group_within_0.04_Å": "3m", "in_words": "One Cu has 1 N at 2.09 Å and 3 As at 2.51 Å, and lies 0.53 Å from a site of Ga, which in the perfect crystal has 4 neighbours at a mean 2.46 Å. One N has 3 Ga at 2.00 Å and 1 Cu at 2.09 Å, and lies 0.16 Å from a site of As, which in the perfect crystal has 4 neighbours at a mean 2.46 Å. The host's other largest moves are Ga by 0.41 Å, Ga by 0.41 Å and Ga by 0.41 Å. The largest moments, in μB, are 0.31 on Cu, 0.24 on As, 0.24 on As and 0.24 on As.", "nearest_atoms_Å": ["N -0.60 -0.60 -0.60", "Cu 0.60 0.60 0.60", "Ga 0.63 -1.72 -1.72", "Ga -1.72 0.63 -1.72", "Ga -1.72 -1.72 0.63", "As 2.23 2.23 -0.40", "As 2.23 -0.40 2.23", "As -0.40 2.23 2.23"]}, "Bader_charges_and_volumes_in_HSE06": "Cu +0.41 e and 16.1 Å³; N -1.53 e and 16.2 Å³; the perfect host's As -0.81 e and 29.4 Å³; the perfect host's Ga +0.81 e and 16.5 Å³", "elastic_dipole_eV": {"HSE06": [-15.2, -15.2, -15.2, 3.1, 3.1, 3.1], "DD-r²SCAN": [-15.6, -15.6, -15.6, 3.0, 3.0, 3.0], "r²SCAN": [-15.4, -15.4, -15.4, 2.8, 2.8, 2.8]}, "relaxation_volume_Å3": {"HSE06": -33.7, "DD-r²SCAN": -33.4, "r²SCAN": -34.0}, "slopes_of_the_formation_energy": {"meV_per_%_of_biaxial_strain": {"(0 0 1), (0 1 0), (1 0 0)": {"HSE06": 175, "DD-r²SCAN": 179, "r²SCAN": 176}}, "meV_per_%_of_strain_under_uniaxial_stress": {"[1 1 0], [0 1 1], [1 0 1]": {"HSE06": 54, "DD-r²SCAN": 58, "r²SCAN": 58}, "[1 -1 0], [1 0 -1], [0 1 -1]": {"HSE06": 117, "DD-r²SCAN": 118, "r²SCAN": 115}}}}, {"charge": -1, "net_spin_μB": 1, "structure_in_HSE06": {"point_group_within_0.04_Å": "m", "in_words": "One Cu has 1 N at 2.13 Å and 3 As at 2.47 to 2.52 Å, and lies 0.51 Å from a site of Ga, which in the perfect crystal has 4 neighbours at a mean 2.46 Å. One N has 3 Ga at 1.99 Å and 1 Cu at 2.13 Å, and lies 0.17 Å from a site of As, which in the perfect crystal has 4 neighbours at a mean 2.46 Å. The host's other largest moves are Ga by 0.42 Å, Ga by 0.42 Å and Ga by 0.42 Å. The largest moments, in μB, are 0.26 on Cu, 0.18 on As and 0.17 on As.", "nearest_atoms_Å": ["N -0.60 -0.60 -0.63", "Cu 0.60 0.60 0.63", "Ga 0.64 -1.70 -1.74", "Ga -1.69 0.64 -1.74", "Ga -1.70 -1.70 0.61", "As 2.19 -0.41 2.24", "As -0.41 2.19 2.24", "As 2.21 2.21 -0.46"]}, "Bader_charges_and_volumes_in_HSE06": "Cu +0.42 e and 15.9 Å³; N -1.54 e and 16.2 Å³", "elastic_dipole_eV": {"HSE06": [-16.0, -16.0, -13.7, 0.9, 0.9, 3.9], "DD-r²SCAN": [-16.4, -16.4, -14.2, 0.8, 0.8, 3.7], "r²SCAN": [-16.1, -16.1, -14.0, 0.7, 0.7, 3.6]}, "relaxation_volume_Å3": {"HSE06": -33.9, "DD-r²SCAN": -33.5, "r²SCAN": -34.2}, "relaxation_volume_with_the_Fermi_level_at_the_conduction_band_Å3": {"HSE06": -52.8, "DD-r²SCAN": -51.7, "r²SCAN": -51.9}, "slopes_of_the_formation_energy": {"meV_per_%_of_biaxial_strain": {"(0 0 1)": {"HSE06": 204, "DD-r²SCAN": 207, "r²SCAN": 203}, "(0 1 0), (1 0 0)": {"HSE06": 161, "DD-r²SCAN": 165, "r²SCAN": 164}}, "meV_per_%_of_strain_under_uniaxial_stress": {"[1 1 0]": {"HSE06": 61, "DD-r²SCAN": 64, "r²SCAN": 63}, "[1 -1 0]": {"HSE06": 139, "DD-r²SCAN": 140, "r²SCAN": 136}, "[1 0 -1], [0 1 -1]": {"HSE06": 88, "DD-r²SCAN": 89, "r²SCAN": 88}, "[0 1 1], [1 0 1]": {"HSE06": 70, "DD-r²SCAN": 73, "r²SCAN": 73}}}}, {"charge": -2, "net_spin_μB": 0, "structure_in_HSE06": {"point_group_within_0.04_Å": "3m", "in_words": "One Cu has 1 N at 2.13 Å and 3 As at 2.48 to 2.49 Å, and lies 0.54 Å from a site of Ga, which in the perfect crystal has 4 neighbours at a mean 2.46 Å. One N has 3 Ga at 1.97 Å and 1 Cu at 2.13 Å, and lies 0.21 Å from a site of As, which in the perfect crystal has 4 neighbours at a mean 2.46 Å. The host's other largest moves are Ga by 0.43 Å, Ga by 0.43 Å and Ga by 0.43 Å.", "nearest_atoms_Å": ["Cu -0.61 0.61 -0.61", "N 0.61 -0.61 0.61", "Ga 1.68 -1.68 -0.66", "Ga -0.66 -1.68 1.68", "Ga 1.68 0.66 1.68", "As -2.22 -0.41 -2.22", "As -2.22 2.21 0.41", "As 0.41 2.21 -2.22"]}, "Bader_charges_and_volumes_in_HSE06": "Cu +0.33 e and 16.1 Å³; N -1.54 e and 16.0 Å³", "elastic_dipole_eV": {"HSE06": [-14.7, -14.7, -14.7, -0.9, 0.9, -0.9], "DD-r²SCAN": [-15.3, -15.3, -15.3, -0.7, 0.7, -0.7], "r²SCAN": [-15.1, -15.1, -15.1, -0.7, 0.7, -0.7]}, "relaxation_volume_Å3": {"HSE06": -32.8, "DD-r²SCAN": -32.8, "r²SCAN": -33.4}, "relaxation_volume_with_the_Fermi_level_at_the_conduction_band_Å3": {"HSE06": -70.6, "DD-r²SCAN": -69.1, "r²SCAN": -68.9}, "slopes_of_the_formation_energy": {"meV_per_%_of_biaxial_strain": {"(0 0 1), (0 1 0), (1 0 0)": {"HSE06": 170, "DD-r²SCAN": 175, "r²SCAN": 173}}, "meV_per_%_of_strain_under_uniaxial_stress": {"[1 1 0], [1 0 -1], [0 1 1]": {"HSE06": 92, "DD-r²SCAN": 94, "r²SCAN": 92}, "[1 -1 0], [0 1 -1], [1 0 1]": {"HSE06": 74, "DD-r²SCAN": 79, "r²SCAN": 78}}}}], "levels": [{"transition": "(0/-1)", "above_the_valence_band_eV": {"HSE06": 0.12, "DD-r²SCAN": 0.18, "r²SCAN": 0.09}, "growth_of_its_distance_from_the_valence_band_meV_per_GPa": {"HSE06": -1, "DD-r²SCAN": -1, "r²SCAN": -1}, "growth_of_its_distance_from_the_conduction_band_meV_per_GPa": {"HSE06": 119, "DD-r²SCAN": 114, "r²SCAN": 111}}, {"transition": "(-1/-2)", "above_the_valence_band_eV": {"HSE06": 0.46, "DD-r²SCAN": 0.53, "r²SCAN": 0.39}, "growth_of_its_distance_from_the_valence_band_meV_per_GPa": {"HSE06": 7, "DD-r²SCAN": 5, "r²SCAN": 5}, "growth_of_its_distance_from_the_conduction_band_meV_per_GPa": {"HSE06": 111, "DD-r²SCAN": 109, "r²SCAN": 106}}], "agreement_of_the_methods": "Each of the defect's volumes and slopes has 3 methods. Of the 20 that aren't close to zero, they agree on every sign, and their range is a median 2% of the largest size. They agree on the order of the charges' volumes.", "series_in_HSE06": {"hydrostatic_pressure": {"volume_change_%": [-1.5, 0.0, 1.5], "pressure_GPa": [1.12, 0.0, -1.04], "band_gap_eV": [1.413, 1.285, 1.158], "charge_0": {"change_in_formation_energy_meV": [-234, 0, 222], "mean_distance_from_Cu_to_its_1_nearest_N_Å": [2.073, 2.089, 2.107], "mean_distance_from_N_to_its_3_nearest_Ga_Å": [1.99, 1.998, 2.007]}, "charge_-1": {"change_in_formation_energy_meV": [-236, 0, 222], "mean_distance_from_Cu_to_its_1_nearest_N_Å": [2.11, 2.129, 2.151], "mean_distance_from_N_to_its_3_nearest_Ga_Å": [1.981, 1.989, 1.996]}, "charge_-2": {"change_in_formation_energy_meV": [-230, 0, 215], "mean_distance_from_Cu_to_its_1_nearest_N_Å": [2.108, 2.128, 2.148], "mean_distance_from_N_to_its_3_nearest_Ga_Å": [1.964, 1.972, 1.979]}, "(0/-1)_above_the_valence_band_eV": [0.122, 0.124, 0.125], "(-1/-2)_above_the_valence_band_eV": [0.471, 0.465, 0.457]}, "biaxial_strain_on_(0 0 1)_unless_another_is_named": {"strain_%": [-2.0, -1.0, 0.0, 1.0, 2.0], "stress_GPa": [-2.67, -1.29, 0.0, 1.2, 2.32], "volume_change_per_unit_strain": 1.15, "band_gap_eV": [1.393, 1.343, 1.285, 1.115, 0.947], "rise_of_the_valence_top_beyond_its_mean_slope_meV": [83, 39, 0, 72, 139], "what_spin–orbit_coupling_would_add_to_that_rise_meV": [1, 0, 0, -30, -49], "charge_0": {"change_in_formation_energy_meV": [-403, -187, 0, 164, 307], "mean_distance_from_Cu_to_its_1_nearest_N_Å": [2.067, 2.076, 2.089, 2.101, 2.114], "mean_distance_from_N_to_its_3_nearest_Ga_Å": [1.985, 1.992, 1.998, 2.005, 2.01]}, "charge_-1": {"plane": ["(0 0 1)", "(0 0 1)", null, "(0 1 0)", "(0 1 0)"], "change_in_formation_energy_meV": [-527, -252, 0, 70, 128], "mean_distance_from_Cu_to_its_1_nearest_N_Å": [2.109, 2.119, 2.129, 2.153, 2.176], "mean_distance_from_N_to_its_3_nearest_Ga_Å": [1.975, 1.982, 1.989, 1.994, 1.999]}, "charge_-2": {"change_in_formation_energy_meV": [-534, -256, 0, 21, 36], "mean_distance_from_Cu_to_its_1_nearest_N_Å": [2.097, 2.11, 2.128, 2.144, 2.159], "mean_distance_from_N_to_its_3_nearest_Ga_Å": [1.96, 1.966, 1.972, 1.978, 1.983]}, "(0/-1)_above_the_valence_band_eV": [0.001, 0.059, 0.124, 0.03, -0.054], "notes": ["At +2%, (0/-1) lies in the valence band, so the charge 0 isn't stable in the gap there, though the supercell holds it."], "(-1/-2)_above_the_valence_band_eV": [0.457, 0.461, 0.465, 0.416, 0.372]}, "uniaxial_stress_along_[1 1 0]_unless_another_is_named": {"strain_%": [-1.0, 0.0, 1.0], "stress_GPa": [-1.25, 0.0, 1.19], "volume_change_per_unit_strain": 0.56, "band_gap_eV": [1.271, 1.285, 1.201], "rise_of_the_valence_top_beyond_its_mean_slope_meV": [60, 0, 34], "what_spin–orbit_coupling_would_add_to_that_rise_meV": [-25, 0, -7], "charge_0": {"direction": ["[1 -1 0]", null, "[1 1 0]"], "change_in_formation_energy_meV": [-122, 0, 50], "mean_distance_from_Cu_to_its_1_nearest_N_Å": [2.087, 2.089, 2.099], "mean_distance_from_N_to_its_3_nearest_Ga_Å": [1.994, 1.998, 2.0]}, "charge_-1": {"direction": ["[1 -1 0]", null, "[1 1 0]"], "change_in_formation_energy_meV": [-204, 0, 24], "mean_distance_from_Cu_to_its_1_nearest_N_Å": [2.124, 2.129, 2.136], "mean_distance_from_N_to_its_3_nearest_Ga_Å": [1.984, 1.989, 1.99]}, "charge_-2": {"direction": ["[1 1 0]", null, "[1 -1 0]"], "change_in_formation_energy_meV": [-215, 0, 3], "mean_distance_from_Cu_to_its_1_nearest_N_Å": [2.121, 2.128, 2.136], "mean_distance_from_N_to_its_3_nearest_Ga_Å": [1.968, 1.972, 1.974]}, "(0/-1)_above_the_valence_band_eV": [0.042, 0.124, 0.098], "(-1/-2)_above_the_valence_band_eV": [0.454, 0.465, 0.444]}}, "run_times": ["r²SCAN relaxation and search for lower states of the perfect supercell, in the DFT code (256 atoms): 332 s on 32 vCPUs (AMD EPYC).", "r²SCAN relaxation, in the DFT code, 2 runs (256 atoms): 330 to 656 s each on 32 vCPUs (AMD EPYC 9755).", "HSE06 relaxation and search for lower states of the perfect supercell, in the DFT code (256 atoms): 126 s on one H200.", "HSE06 relaxation, in the DFT code, 2 runs (256 atoms): 43 to 60 s each on one H100.", "HSE06 relaxation and search for lower states, in the DFT code, 3 runs (256 atoms): 192 to 360 s each on one H100.", "HSE06 relaxations and searches for lower states under strain of the perfect supercell, in the DFT code, 2 runs (256 atoms): 252 to 480 s each on one H100.", "HSE06 relaxations and searches for lower states under strain of the perfect supercell, in the DFT code, 3 runs (256 atoms): 242 to 459 s each on one H200.", "HSE06 relaxations and searches for lower states under strain, in the DFT code, 3 runs (256 atoms): 1,229 to 1,380 s each on one H100.", "DD-r²SCAN relaxation and search for lower states of the perfect supercell, in the DFT code (256 atoms): 180 s on one H100.", "DD-r²SCAN relaxation and search for lower states, in the DFT code, 3 runs (256 atoms): 200 to 238 s each on one H100.", "r²SCAN relaxation and search for lower states, in the DFT code, 3 runs (256 atoms): 1,402 to 1,976 s each on 32 vCPUs (AMD EPYC 9755)."]}